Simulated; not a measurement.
{"formula": "Sr3V2O3S4", "space_group": "P6_3", "property": "a calculation that gave no result", "of": {"calculation": "piezoelectricity"}, "method": {"name": "piezoelectricity, for the crystal as relaxed in r²SCAN", "program": "dft"}, "notes": ["Perturbation theory here doesn't take r²SCAN with spin. So this calculation moves atoms for the vibrations and the Born charges, and takes the electronic permittivity from HSE06, or failing that from PBEsol. It also repeats the whole in PBEsol, for comparison. But where the gap on the k-mesh is under 0.3 eV, it first relaxes the crystal again, with a U or in PBEsol, and in PBEsol perturbation theory gives everything.", "The remaining notes are on the crystal's structure and ground state.", "r²SCAN can choose the wrong magnetic order, or give one to a crystal that really has none."], "caution": "The crystal's structure or ground state is in some doubt; see the notes after the results.", "structure": {"cell": {"a": 9.676, "c": 5.894}, "sites": [["Sr", "6c", 0.0643, 0.378, 0], ["V", "2a", 0, 0, 0.2733], ["V", "2b", "1/3", "2/3", 0.6319], ["O", "6c", 0.1491, 0.6109, 0.7332], ["S", "2b", "1/3", "2/3", 0.256], ["S", "6c", 0.0357, 0.2198, 0.5238]], "relaxed_in": "r²SCAN", "starting_structure": "a guess, made by putting other elements into another crystal's structure, and relaxing or resizing it with learned potentials"}, "ground_state": {"method": "r²SCAN", "program": "dft", "energy_above_hull_meV_per_atom": 0, "magnetic_order": "ferromagnetic", "kind_of_order_is_decided_in_this_method": false}, "notes_on_the_results": {"notes": ["Under a small strain the magnetic atoms' orbitals changed their filling, so the response couldn't be followed.", "The remaining notes are on the crystal's structure and ground state.", "The magnetic order is undecided, since the lowest states are too close to rank with confidence.", "A distortion to a lower symmetry shifts atoms by up to 0.01 Å, which is averaged out in the structure that is given.", "Without a U, the gap in r²SCAN of a compound with moments on an open d shell can be several times too narrow."]}, "run_times": {"this_calculation": ["r²SCAN+U single point, 4 runs (24 atoms, 24 k-points, spin-polarised): 13 to 51 s each on 16 vCPUs, summing to 2.5 min.", "r²SCAN+U single point, 2 runs (24 atoms, 12 k-points, spin-polarised, light settings): 37 to 60 s each on 4 vCPUs (Intel Xeon).", "r²SCAN+U search for the lowest filling of the orbitals, 3 runs (24 atoms, spin-polarised, light settings): from 85 s to 9.7 min (both of those: 8 k-points) on 4 vCPUs (Intel Xeon), summing to 20 min.", "r²SCAN+U relaxation, 3 runs (24 atoms, spin-polarised): from 2.1 min (96 k-points, 2 steps) to 2.5 min (45 k-points, 7 steps) on 16 vCPUs (Intel Xeon), summing to 6.8 min.", "r²SCAN+U single point with band energies, 3 runs (24 atoms, 96 k-points, spin-polarised): from 58 s (bands at 30 k-points) to 1.7 min (bands at 46 k-points) on 16 vCPUs, summing to 4.1 min.", "r²SCAN+U finite-difference Γ-point phonons with their ground state (24 atoms, 60 k-points, spin-polarised): 2.5 h on 16 vCPUs (Intel Xeon).", "r²SCAN+U single point with Berry-phase polarisation, 147 runs (24 atoms, spin-polarised): from 63 s to 5.9 min (both of those: 112 k-points) on 16 vCPUs, summing to 6.7 h.", "HSE06 single point (24 atoms, 24 k-points, spin-polarised): 38 min on 16 vCPUs (AMD EPYC).", "HSE06 DFPT permittivity and Born charges with their ground state (24 atoms, 24 k-points, further k-points of its own for the field's response, spin-polarised): 79 min on 32 vCPUs (Intel Xeon).", "Together these used 204 vCPU-hours."]}}